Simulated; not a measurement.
{"series": "A film of wurtzite AlN (0001), 8 cation planes thick, at the polar bulk's lattice, between Al(111) electrodes, polarised upwards, with one N moved from the film's outermost layer into the electrode", "what_changes": "the defect's depth, from the bottom", "about": "These values are gathered from the members' own records, and the series may have further members that aren't given here. A pair of members is compared in the methods that have both. The methods disagree on it if two put it in opposite orders, each by more than any stated margin, and it's otherwise too close to tell if one is within that margin. Signs are counted likewise. A percentage is null where the mean size is within the margin. Agreement between methods doesn't show that they're right.", "quantities": [{"quantity": "the energy to make the defect, in eV", "methods_and_checks": ["Each is a shorted, periodic stack at 0 K, relaxed in r²SCAN+rVV10 in VASP from one domain, with interfaces that the learned potential PET-MAD proposed. The other methods are single points on that structure. The electrodes are strained onto the film, by amounts and in cells that can differ between members. An alloy is one ordered arrangement. A stack with an electrode of pure Fe, Co or Ni has collinear spin, and any other has no spin, even if it's magnetic. A defect can trade electrons with the electrodes, and a charged one is then a sheet of charge, which can cost more than a dilute one would. These energies have no measured values to be checked against. Faces of nearly the same energy can have very different barriers, and the search can miss a lower one. Between HfO₂, Hf₀.₅Zr₀.₅O₂ and ZrO₂ on one electrode, beyond the usual shift between those films, 30% of the barriers differed by over 0.25 eV (14% of their mean), and the worst by 2.5 eV, which can reverse the change on switching. So such a difference may come from the face that was found, and not from the film or electrode."], "members": [{"member": "at the bottom face", "note": "There is one in 58 Å², and the emptied site is -0.5 Å above the bottom cation plane and the atom is -4.9 Å above the bottom cation plane. It has doubts on a distorted electrode.", "r²SCAN+rVV10": 1.85, "PBEsol": 1.53, "LDA": 1.65, "RPBE": 1.53}, {"member": "at the top face", "note": "There is one in 58 Å², and the emptied site is 16.8 Å above the bottom cation plane and the atom is 21.6 Å above the bottom cation plane. It has doubts on a distorted electrode.", "r²SCAN+rVV10": 3.88, "PBEsol": 3.28, "LDA": 3.29, "RPBE": 3.37}], "agreement": {"margin": 0.05, "all methods": {"on_each_member's_sign": {"agree": 2, "disagree": 0}, "on_each_pair's_order": {"agree": 1, "disagree": 0}}, "PBEsol against r²SCAN+rVV10": {"on_each_member's_sign": {"agree": 2, "disagree": 0}, "on_each_pair's_order": {"agree": 1, "disagree": 0}, "mean_difference": -0.46, "mean_absolute_difference_as_percent_of_the_mean_size": 16.1, "mean_absolute_difference_in_changes_between_members_as_percent_of_their_mean_size": 13.8}, "LDA against r²SCAN+rVV10": {"on_each_member's_sign": {"agree": 2, "disagree": 0}, "on_each_pair's_order": {"agree": 1, "disagree": 0}, "mean_difference": -0.395, "mean_absolute_difference_as_percent_of_the_mean_size": 13.8, "mean_absolute_difference_in_changes_between_members_as_percent_of_their_mean_size": 19.2}, "RPBE against r²SCAN+rVV10": {"on_each_member's_sign": {"agree": 2, "disagree": 0}, "on_each_pair's_order": {"agree": 1, "disagree": 0}, "mean_difference": -0.415, "mean_absolute_difference_as_percent_of_the_mean_size": 14.5, "mean_absolute_difference_in_changes_between_members_as_percent_of_their_mean_size": 9.4}}}]}